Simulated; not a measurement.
{"material": "P6₃cm GdInO₃(10-10) on F-43m AlSb(100)", "family": "junctions of semiconductors and insulators", "design": {"substrate": "AlSb", "film": "GdInO3", "fit": 1}, "method": "One abrupt interface between two stoichiometric slabs in vacuum, at 0 K, with the film strained to the substrate. Indices are on the axes of each space group's standard setting. Each crystal was relaxed beforehand in r²SCAN+rVV10 in VASP. The learned potential PET-MAD ranked its faces and endings, and with D3 chose the arrangement, and but for magnetic metals and some other magnets set the film's thinning and inner displacements and each slab's far face, which DFT holds as they are. r²SCAN+rVV10 in our DFT code (PAW, 480 eV, dipole correction) relaxed up to 6 Å on each side of the interface, and the same atoms of each slab alone, for up to three pairs of endings. The values are those of the pair with the highest work of separation less the cost of its two cuts, which is the potential's less what the bare slabs gain in DFT. Band edges are those of the unstrained bulk crystals in HSE06, plus any spin–orbit shift from r²SCAN in VASP, lined up by the atoms' potentials in each slab's middle, and followed to the interface along any field there.", "check_against_measurements": {"summary": "The valence offsets were compared with published measurements on 103 pairs, whatever face was measured, and the conduction offsets on 40, many of them derived from measured gaps. They were 0.91 and 0.93 eV off (root mean square). Half of the valence offsets were within 0.38 eV, but 19 missed by over 1 eV, and the worst by 3.9 eV. Sorted afterwards, those with a face that is said to be made neutral by a partly filled plane, or with a warning of a field, did no better than predicting no change, and those with a gap of over 6 eV were about 1.2 eV off. The work and the dipole are unchecked. About a fifth of the library was added after this comparison: most of its magnets, ordered alloys and semimetals, every crystal of over 24 atoms, and those with Pr, Nd or a noble gas.", "properties": {"valence offset": {"bar": "missed, with a mean error in a change of 0.92 eV, against a bar of 0.35 and 1.76 for predicting no change", "least_change_taken_as_resolved": "0.95 eV"}, "conduction offset": {"bar": "missed, with a mean error in a change of 0.70 eV, against a bar of 0.35 and 1.42 for predicting no change", "least_change_taken_as_resolved": "0.95 eV"}}}, "known_limit": "Where our DFT code holds a lanthanide's 4f shell in the core, it uses pslibrary's PAW files with an added f projector. That projector was set by agreement with VASP, so a repeat in VASP isn't wholly independent. Our DFT code often warns that a k-mesh, which is shifted off Γ, lacks the crystal's symmetry. For 107 bulk crystals with that warning, the HSE06 gaps were within 0.1 eV of VASP's. Its effect on the slabs is untested.", "warnings": ["The 4f electrons of Gd are held in the core, as for a trivalent atom, by pslibrary's PAW files with an added f projector that was set by agreement with VASP.", "Only those faces of GdInO₃ that have small cells were tried, so it may have one of lower energy.", "Nothing tests how far the two crystals would react in time, or whether this interface could be grown. Other faces, endings or oxygen contents can give very different values."], "caution": "Some of these results are doubtful; see the notes after them.", "substrate": {"formula": "AlSb", "space_group": "F-43m", "lattice_lengths_A": [6.165, 6.165, 6.165], "face": "(100)", "cells_in_the_ending": 2, "outer_planes_before_relaxing": "Al, Sb₂ at 1.5 Å", "on_the_relaxed_bare_face": "each element's outermost atom lies at a depth of 0.0 Å for Sb and 0.4 Å for Al", "hse06_gap_eV": 1.55, "r2scan_rvv10_gap_without_spin_orbit_coupling_eV": 1.45, "spin_orbit_coupling_included": true, "bare_ionisation_energy_eV": 5.19, "bare_electron_affinity_eV": 3.64}, "film": {"formula": "GdInO3", "space_group": "P6_3cm", "lattice_lengths_A": [6.323, 6.323, 12.297], "face": "(10-10)", "cells_in_the_ending": 1, "outer_planes_before_relaxing": "Gd₂In₂O₄, O₂ at 0.3 Å, Gd₂In₂O₆ at 2.0 Å", "on_the_relaxed_bare_face": "each element's outermost atom lies at a depth of 0.0 Å for O, 0.2 Å for In and 0.3 Å for Gd", "note": "The lattice lengths are the unstrained crystal's, and the bare levels the strained film's.", "hse06_gap_eV": 3.54, "r2scan_rvv10_gap_without_spin_orbit_coupling_eV": 2.57, "spin_orbit_coupling_included": true, "bare_ionisation_energy_eV": 6.39, "bare_electron_affinity_eV": 2.85}, "fit": "1 cell of GdInO₃(10-10) on 4 of AlSb(100), with [1-210] along [001], in 76.0 Å² and 184 atoms; the film is strained by +0.3% and −2.5% in the plane and +1.4% along its normal", "values": {"valence_offset_eV": -3.11, "conduction_offset_eV": -1.12, "work_of_separation_J_per_m2": 1.84, "shortest_distance_across_A": 1.77, "interface_dipole_eV": -1.91, "alignment": "staggered (type II), with the lower conduction edge in GdInO₃ and the higher valence edge in AlSb"}, "standard_errors": {"valence_offset_eV": 0.03, "conduction_offset_eV": 0.03, "interface_dipole_eV": 0.04, "shortest_distance_across_A": 0.02}, "definitions": {"valence_offset_eV": "The film's valence edge less the substrate's.", "conduction_offset_eV": "The film's conduction edge less the substrate's.", "work_of_separation_J_per_m2": "The energy to part the interface into two relaxed slabs, with the film still strained.", "shortest_distance_across_A": "The shortest distance between an atom of the substrate and one of the film.", "interface_dipole_eV": "How far joining raises the film's levels against the substrate's, from where a common vacuum level puts them.", "standard_errors": "Rough allowances for tied endings, a field in a slab, charge in r²SCAN's bands or a semimetal's gap on the k-mesh. They aren't statistical, and leave out the method's own error."}, "search": ["the learned potential PET-MAD, with D3's dispersion, relaxed 80 placings of 6 pairs of endings, and has a work of separation of 1.83 J/m² for this one", "AlSb(100) is made neutral by a partly filled outer plane, and ends, before relaxing and in 2 cells of its face, in Al, Sb₂ at 1.5 Å", "GdInO₃ ends, before relaxing and in one cell of its face, in Gd₂In₂O₄, O₂ at 0.3 Å, Gd₂In₂O₆ at 2.0 Å", "the potential has no spin, and was given Y in place of Gd"], "other_endings": ["in the same DFT with GdInO₃ ending in Gd₂In₂O₄, O₂ at 0.3 Å, Gd₂In₂O₄ at 1.9 Å, O₂ at 2.1 Å, which ranks 0.00 J/m² behind: valence offset −3.16 eV, conduction offset −1.17 eV, dipole −2.00 eV and work of separation 1.84 J/m², with a bare ionisation energy of 6.36 eV for GdInO₃ and O–Al nearest across (its joined cell's furthest atom, of Al, moved 0.97 Å; less sure, for a field in a slab, states deep in a bare slab's gap and a rearranged bare slab)", "in the same DFT with GdInO₃ ending in Gd₂In₂O₆, Gd₂In₂O₄ at 1.8 Å, O₂ at 2.0 Å, which ranks 0.01 J/m² behind: valence offset −3.16 eV, conduction offset −1.17 eV, dipole −1.99 eV and work of separation 1.83 J/m², with a bare ionisation energy of 6.37 eV for GdInO₃ and O–Al nearest across (its joined cell's furthest atom, of Al, moved 0.97 Å; less sure, for states deep in a bare slab's gap and a rearranged bare slab)", "another pair of endings ties with the first, in this ranking or in the potential's alone, so its values could have come first"], "bonding": "shortest distance across 1.77 Å (O–Al, the film's atom first); contacts within 1.17 times their covalent radii and 0.7 Å of both atoms' shortest: O–Al 5.3 per nm² at 1.77–1.81 Å, In–Sb 2.6 per nm² at 2.75–2.92 Å, Gd–Sb 2.6 per nm² at 3.16–3.19 Å", "structure": {"cell_A": [[4.359, 4.359, 0.0], [-8.719, 8.719, 0.0], [0.0, 0.0, 57.6]], "symbols": "Al Sb Sb Al Al Sb Sb Al Al Sb Sb Al Al Sb Sb Al Al Sb Sb Al Al Sb Sb Al Al Sb Sb Al Al Sb Sb Al Al Sb Sb Al Al Sb Sb Al Al Sb Sb Al Al Sb Sb Al Al Sb Sb Al Al Sb Sb Al Al Sb Sb Al Al Sb Sb Al O O Gd Gd In In O O O O Gd Gd In In O O O O O O O O Gd Gd O O In In O O O O In In Gd Gd O O O O Gd Gd In In O O O O O O O O Gd Gd In In O O O O O O In In Gd Gd O O O O Gd Gd In In O O O O O O O O Gd Gd O O In In O O O O In In Gd Gd O O O O Gd Gd In In O O O O O O O O Gd Gd O O In In O O", "substrate_atoms": 64, "positions_from_the_learned_potential_A": [[0.01, 0.04, 7.25], [1.92, 4.37, 6.51], [-1.9, 4.37, 6.52], [-6.52, 10.91, 8.1], [-2.18, 2.19, 8.1], [0.01, 2.14, 9.69], [0.01, 6.58, 9.7], [-0.0, 0.0, 11.23], [-0.0, 4.36, 11.23], [2.18, 4.36, 12.77], [-2.18, 4.36, 12.77], [2.18, 2.18, 14.31], [-2.18, 2.18, 14.31], [0.0, 2.18, 15.85], [0.0, 6.54, 15.85], [0.0, 0.0, 17.39], [0.0, 4.36, 17.39], [2.18, 4.36, 18.94], [-2.18, 4.36, 18.94], [2.18, 2.18, 20.48], [-2.18, 2.18, 20.48], [0.0, 2.18, 22.02], [0.0, 6.54, 22.02], [0.0, 0.0, 23.56], [0.0, 4.36, 23.56], [2.19, 4.35, 25.02], [-2.17, 4.38, 25.1], [-6.52, 10.89, 26.52], [2.12, 6.49, 26.57], [0.02, 2.5, 27.97], [0.01, 6.81, 28.08], [-0.92, 4.57, 29.53], [-4.35, 4.4, 7.25], [-2.44, 8.73, 6.51], [-6.26, 8.73, 6.52], [-2.16, 6.55, 8.1], [-6.54, 6.55, 8.1], [-4.35, 6.5, 9.69], [-4.35, 10.94, 9.7], [-4.36, 4.36, 11.23], [-4.36, 8.72, 11.23], [-2.18, 8.72, 12.77], [-6.54, 8.72, 12.77], [-2.18, 6.54, 14.31], [-6.54, 6.54, 14.31], [-4.36, 6.54, 15.85], [-4.36, 10.9, 15.85], [-4.36, 4.36, 17.39], [-4.36, 8.72, 17.39], [-2.18, 8.72, 18.94], [-6.54, 8.72, 18.94], [-2.18, 6.54, 20.48], [-6.54, 6.54, 20.48], [-4.36, 6.54, 22.02], [-4.36, 10.9, 22.02], [0.0, 8.72, 23.56], [-4.36, 8.72, 23.56], [-2.18, 8.73, 25.11], [-6.55, 8.61, 25.14], [-2.24, 6.57, 26.67], [-2.33, 10.8, 26.79], [-4.32, 6.24, 28.39], [-4.58, 11.0, 28.26], [-5.28, 8.66, 29.48], [-5.08, 10.73, 51.09], [-3.2, 3.88, 51.09], [-1.03, 4.09, 50.78], [-5.28, 8.56, 50.78], [2.25, 3.46, 50.88], [-4.66, 5.27, 50.88], [0.48, 2.34, 51.04], [-3.54, 7.05, 51.04], [1.02, 5.09, 50.83], [-6.28, 6.5, 50.84], [-3.53, 11.08, 49.21], [0.8, 6.7, 49.21], [-2.59, 7.29, 49.21], [0.24, 1.39, 49.21], [-0.85, 8.45, 49.15], [3.43, 4.02, 49.15], [-4.0, 8.9, 49.08], [-1.37, 2.8, 49.08], [-1.27, 5.63, 49.18], [-6.82, 8.79, 49.19], [-6.36, 6.5, 47.49], [1.02, 5.16, 47.5], [-5.4, 8.58, 47.29], [-1.06, 4.21, 47.29], [-3.55, 6.79, 47.36], [0.73, 2.35, 47.36], [-4.8, 5.08, 47.33], [2.44, 3.6, 47.33], [-3.29, 3.65, 47.16], [-4.84, 10.82, 47.16], [-7.01, 8.64, 45.68], [-1.1, 5.84, 45.68], [0.27, 1.44, 45.51], [-2.64, 7.25, 45.51], [1.13, 6.39, 45.51], [-3.22, 10.75, 45.51], [2.9, 4.56, 45.52], [-1.4, 8.97, 45.51], [-1.16, 3.0, 45.36], [-4.2, 8.66, 45.36], [-5.72, 8.89, 43.66], [-1.36, 4.53, 43.66], [-4.82, 5.07, 43.66], [2.44, 3.62, 43.66], [-3.06, 6.28, 43.66], [1.25, 1.86, 43.66], [-6.21, 6.67, 43.66], [0.84, 4.99, 43.66], [-3.46, 3.47, 43.66], [-4.65, 11.01, 43.66], [-4.21, 8.66, 41.97], [-1.16, 3.0, 41.97], [-3.22, 10.75, 41.81], [1.13, 6.39, 41.81], [-2.64, 7.25, 41.81], [0.27, 1.44, 41.81], [-1.4, 8.98, 41.81], [2.9, 4.56, 41.81], [-1.09, 5.84, 41.65], [-7.01, 8.64, 41.65], [-4.83, 10.82, 40.12], [-3.28, 3.66, 40.12], [2.45, 3.62, 39.96], [-4.82, 5.07, 39.96], [-1.05, 4.21, 39.96], [-5.4, 8.57, 39.96], [0.72, 2.38, 39.96], [-3.58, 6.79, 39.96], [1.02, 5.18, 39.8], [-6.38, 6.49, 39.8], [-3.54, 11.07, 38.11], [0.82, 6.71, 38.11], [-2.64, 7.25, 38.11], [0.26, 1.44, 38.11], [-0.88, 8.46, 38.11], [3.43, 4.04, 38.11], [-4.03, 8.85, 38.11], [-1.34, 2.81, 38.11], [-1.28, 5.65, 38.11], [-6.83, 8.83, 38.11], [-6.38, 6.49, 36.41], [1.02, 5.18, 36.42], [-5.4, 8.57, 36.26], [-1.05, 4.21, 36.26], [-3.58, 6.8, 36.26], [0.72, 2.38, 36.26], [-4.82, 5.07, 36.26], [2.45, 3.62, 36.26], [-3.27, 3.66, 36.1], [-4.83, 10.82, 36.1], [-7.03, 8.68, 34.58], [-1.13, 5.86, 34.61], [0.25, 1.45, 34.37], [-2.66, 7.28, 34.42], [1.13, 6.36, 34.51], [-3.22, 10.78, 34.5], [2.92, 4.53, 34.41], [-1.41, 8.98, 34.43], [-1.15, 2.98, 34.26], [-4.2, 8.71, 34.27], [-5.74, 8.94, 32.69], [-1.41, 4.58, 32.71], [-4.82, 5.06, 32.6], [2.42, 3.59, 32.56], [-3.1, 6.3, 32.57], [1.2, 1.81, 32.4], [-6.15, 6.76, 32.68], [0.78, 4.95, 32.7], [0.9, 7.8, 32.68], [-4.62, 11.01, 32.57], [-4.27, 8.73, 30.94], [-1.39, 3.35, 30.7], [-3.08, 10.68, 30.98], [1.23, 6.39, 31.03], [-1.61, 8.96, 30.96], [2.87, 4.85, 31.0], [-2.69, 7.22, 30.65], [0.31, 1.28, 30.42], [-1.03, 5.86, 30.79], [-6.82, 8.5, 30.41]], "relaxed_positions_A": [[0.01, 0.04, 7.25], [1.92, 4.37, 6.51], [-1.9, 4.37, 6.52], [-6.52, 10.91, 8.1], [-2.18, 2.19, 8.1], [0.01, 2.14, 9.69], [0.01, 6.58, 9.7], [0.0, 0.0, 11.23], [0.0, 4.36, 11.23], [2.18, 4.36, 12.77], [-2.18, 4.36, 12.77], [2.18, 2.18, 14.31], [-2.18, 2.18, 14.31], [0.0, 2.18, 15.85], [0.0, 6.54, 15.85], [0.0, 0.0, 17.39], [0.0, 4.36, 17.39], [2.18, 4.36, 18.94], [-2.18, 4.36, 18.94], [2.18, 2.18, 20.48], [-2.18, 2.18, 20.48], [0.0, 2.18, 22.02], [0.0, 6.54, 22.02], [0.0, 0.0, 23.56], [0.0, 4.36, 23.56], [2.19, 4.33, 25.01], [-2.18, 4.36, 25.11], [-6.54, 10.88, 26.5], [2.1, 6.45, 26.56], [0.01, 2.51, 27.96], [-0.0, 6.79, 28.08], [-0.89, 4.58, 29.51], [-4.35, 4.4, 7.25], [-2.44, 8.73, 6.51], [-6.26, 8.73, 6.52], [-2.16, 6.55, 8.1], [-6.54, 6.55, 8.1], [-4.35, 6.5, 9.69], [-4.35, 10.94, 9.7], [-4.36, 4.36, 11.23], [-4.36, 8.72, 11.23], [-2.18, 8.72, 12.77], [-6.54, 8.72, 12.77], [-2.18, 6.54, 14.31], [-6.54, 6.54, 14.31], [-4.36, 6.54, 15.85], [-4.36, 10.9, 15.85], [-4.36, 4.36, 17.39], [-4.36, 8.72, 17.39], [-2.18, 8.72, 18.94], [-6.54, 8.72, 18.94], [-2.18, 6.54, 20.48], [-6.54, 6.54, 20.48], [-4.36, 6.54, 22.02], [-4.36, 10.9, 22.02], [0.0, 8.72, 23.56], [-4.36, 8.72, 23.56], [-2.19, 8.72, 25.11], [-6.54, 8.59, 25.15], [-2.24, 6.57, 26.66], [-2.38, 10.78, 26.81], [-4.36, 6.44, 28.36], [-4.63, 11.12, 28.27], [-5.27, 8.76, 29.45], [-5.06, 10.74, 51.16], [-3.19, 3.89, 51.15], [-1.02, 4.1, 50.85], [-5.27, 8.57, 50.85], [2.26, 3.47, 50.95], [-4.64, 5.29, 50.95], [0.49, 2.36, 51.11], [-3.53, 7.06, 51.11], [1.04, 5.1, 50.9], [-6.27, 6.51, 50.91], [-3.52, 11.09, 49.28], [0.81, 6.71, 49.28], [-2.58, 7.3, 49.28], [0.25, 1.41, 49.28], [-0.84, 8.47, 49.22], [3.44, 4.03, 49.22], [-3.98, 8.91, 49.15], [-1.36, 2.82, 49.15], [-1.26, 5.64, 49.25], [-6.81, 8.81, 49.26], [-6.35, 6.51, 47.56], [1.03, 5.18, 47.56], [-5.39, 8.59, 47.36], [-1.04, 4.22, 47.36], [-3.54, 6.8, 47.43], [0.74, 2.36, 47.43], [-4.79, 5.1, 47.4], [2.45, 3.61, 47.4], [-3.28, 3.66, 47.23], [-4.83, 10.83, 47.23], [-7.0, 8.65, 45.74], [-1.08, 5.86, 45.74], [0.28, 1.45, 45.58], [-2.63, 7.26, 45.58], [1.14, 6.4, 45.58], [-3.21, 10.77, 45.58], [2.91, 4.57, 45.58], [-1.39, 8.99, 45.58], [-1.15, 3.01, 45.42], [-4.19, 8.68, 45.42], [-5.71, 8.9, 43.73], [-1.35, 4.54, 43.73], [-4.81, 5.09, 43.73], [2.46, 3.63, 43.73], [-3.04, 6.29, 43.73], [1.26, 1.87, 43.73], [-6.2, 6.68, 43.73], [0.85, 5.0, 43.73], [-3.45, 3.48, 43.73], [-4.64, 11.02, 43.73], [-4.19, 8.68, 42.03], [-1.15, 3.01, 42.04], [-3.21, 10.77, 41.88], [1.14, 6.4, 41.88], [-2.63, 7.26, 41.88], [0.28, 1.45, 41.88], [-1.39, 8.99, 41.88], [2.91, 4.57, 41.88], [-1.08, 5.86, 41.72], [-7.0, 8.65, 41.72], [-4.82, 10.83, 40.19], [-3.26, 3.68, 40.19], [2.46, 3.63, 40.03], [-4.81, 5.08, 40.03], [-1.04, 4.22, 40.03], [-5.39, 8.59, 40.03], [0.74, 2.39, 40.03], [-3.57, 6.81, 40.03], [1.03, 5.19, 39.87], [-6.37, 6.5, 39.87], [-3.53, 11.08, 38.18], [0.83, 6.72, 38.18], [-2.63, 7.27, 38.18], [0.28, 1.45, 38.18], [-0.86, 8.47, 38.18], [3.44, 4.05, 38.18], [-4.02, 8.86, 38.18], [-1.33, 2.82, 38.18], [-1.27, 5.66, 38.18], [-6.82, 8.84, 38.18], [-6.37, 6.5, 36.48], [1.03, 5.19, 36.48], [-5.39, 8.59, 36.33], [-1.04, 4.22, 36.33], [-3.57, 6.81, 36.33], [0.73, 2.39, 36.32], [-4.81, 5.08, 36.32], [2.46, 3.63, 36.33], [-3.26, 3.68, 36.16], [-4.82, 10.83, 36.16], [-7.02, 8.71, 34.64], [-1.13, 5.88, 34.67], [0.27, 1.46, 34.39], [-2.65, 7.29, 34.45], [1.15, 6.36, 34.53], [-3.2, 10.79, 34.51], [2.93, 4.53, 34.47], [-1.4, 9.0, 34.49], [-1.12, 3.0, 34.32], [-4.19, 8.71, 34.32], [-5.73, 8.97, 32.67], [-1.41, 4.6, 32.71], [-4.81, 5.06, 32.63], [2.44, 3.61, 32.57], [-3.09, 6.31, 32.61], [1.21, 1.83, 32.43], [-6.11, 6.76, 32.71], [0.81, 4.96, 32.72], [0.9, 7.81, 32.71], [-4.58, 11.04, 32.59], [-4.24, 8.77, 30.91], [-1.35, 3.36, 30.69], [-3.02, 10.7, 30.95], [1.24, 6.41, 30.99], [-1.6, 8.93, 31.01], [2.91, 4.87, 31.03], [-2.71, 7.22, 30.65], [0.33, 1.3, 30.41], [-1.05, 5.87, 30.77], [-6.78, 8.56, 30.41]], "largest_force_eV_per_A": 0.029}, "notes_on_the_results": {"warnings": ["Alone, the slab of AlSb has states deep in its gap, as a face that isn't fully reconstructed does. Its bare levels, the dipole and the work may therefore be far from a real surface's, and so may the line-up where the crystals hardly bond.", "Alone, the slab of AlSb has rearranged, moving an atom of Al by 1.8 Å. Its bare levels are that slab's, and the work is measured against it."]}, "run_times": ["structure search with the learned potential PET-MAD and D3 (184 atoms): 714 s on 16 vCPUs (AMD EPYC).", "r²SCAN+rVV10 potentials and edges of a bulk crystal in our DFT code (2 atoms): 8 s on 16 vCPUs (AMD EPYC).", "HSE06 band edges of a bulk crystal in our DFT code (2 atoms): 15 s on 16 vCPUs (AMD EPYC).", "r²SCAN+rVV10 potentials and edges of a bulk crystal in our DFT code (30 atoms): 11 s on 16 vCPUs (AMD EPYC).", "HSE06 band edges of a bulk crystal in our DFT code (30 atoms): 59 s on 60 vCPUs (AMD EPYC).", "r²SCAN+rVV10 relaxation of a slab in our DFT code, 6 runs (120 to 184 atoms): 1,045 to 7,515 s each on 16 vCPUs (AMD EPYC, Intel Xeon).", "r²SCAN+rVV10 single point of a slab in our DFT code, 6 runs (120 to 184 atoms): 319 to 2,308 s each on 16 vCPUs (Intel Xeon).", "r²SCAN+rVV10 relaxation of a slab in our DFT code (64 atoms): 91 s on 16 vCPUs (AMD EPYC).", "r²SCAN+rVV10 single point of a slab in our DFT code (64 atoms): 31 s on 16 vCPUs (AMD EPYC)."]}